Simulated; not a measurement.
{"material": "I4/mmm TiAl₃(112) on Pmc2₁ AlInN₂(010) [wurtzite (10-10)]", "family": "metals on semiconductors and insulators", "design": {"substrate": "AlInN2", "film": "TiAl3", "fit": 1}, "method": "One abrupt interface between two stoichiometric slabs in vacuum, at 0 K, with the film strained to the substrate. Indices are on the axes of each space group's standard setting. Each crystal was relaxed beforehand in r²SCAN+rVV10 in VASP. The learned potential PET-MAD ranked its faces and endings, and with D3 chose the arrangement, and but for magnetic metals and some other magnets set the film's thinning and inner displacements and each slab's far face, which DFT holds as they are. r²SCAN+rVV10 in our DFT code (PAW, 480 eV, dipole correction) relaxed up to 6 Å on each side of the interface, and the same atoms of each slab alone, for up to three pairs of endings. The values are those of the pair with the highest work of separation less the cost of its two cuts, which is the potential's less what the bare slabs gain in DFT. Band edges are those of the unstrained bulk crystals in HSE06, plus any spin–orbit shift from r²SCAN in VASP, lined up by the atoms' potentials in each slab's middle, and followed to the interface along any field there.", "check_against_measurements": {"summary": "The barriers were compared with published measurements on 249 pairs, whatever face was measured and with a pair's two barriers related by its measured gap, and were 0.45 eV off for electrons and 0.53 for holes (root mean square), with the largest misses on wide gaps. Their differences between two substrates under one metal beat predicting none, though for electrons only narrowly without the gaps of over 5 eV, but those between two metals on one substrate didn't: they were 0.44 eV off against 0.38, though 70% of those measured at 0.2 eV or more had the right sign. The works were compared with those of 62 pairs, mostly from liquid drops on ceramics or glass and then raised by 28% (the median by which the solid metals' calculated surface energies exceed their liquids' measured surface tensions), and were 0.76 J/m² too high on average, most of all on nitrides, SiC and diamond, and their differences were worse than predicting none (1.04 against 0.54 J/m²). The dipole is unchecked. Where two metals' barriers were calculated to differ by 0.65 eV or more, the measured difference was typically a third of that, so a ranking of metals is the calculation's, and may not hold in real contacts. The 25 electron barriers that were calculated at 0.6 eV or less, with 1.5 eV or more for holes, were 0.5 eV too low on average. About a fifth of the library was added after this comparison: most of its magnets, ordered alloys and semimetals, every crystal of over 24 atoms, and those with Pr, Nd or a noble gas. Eleven electron barriers with those metals, seven of them Cr's, were then 0.77 eV off, or 0.43 without Cr on BN, which was 2.2 eV too low. Three more were stopped unfinished.", "properties": {"electron barrier": {"bar": "missed, with an error in a change of substrate of 0.63 eV, against a bar of 0.40 and 1.31 for predicting no change", "least_change_taken_as_resolved": "0.65 eV"}, "hole barrier": {"bar": "missed, with an error in a change of substrate of 0.80 eV, against a bar of 0.40 and 1.71 for predicting no change", "least_change_taken_as_resolved": "0.8 eV"}}, "failed": {"a barrier's change between two metals on one substrate": "an error of 0.44 eV, against a bar of 0.40 and 0.38 for predicting no change", "work of separation": "an error in a change of 1.04 J/m², against a bar of 0.45 and 0.54 for predicting no change"}}, "known_limit": "Against measurements of liquid metals on crystals with a gap, this method's works of separation did worse than predicting no change. They are those of ideal, clean faces, and can be many times the measured ones, above all on diamond, SiC and nitrides.", "warnings": ["Under this face, AlInN₂'s ordered cell has planes with unlike shares of In and Al, where a random alloy's are alike. So its bare levels and the values belong to this ordering and ending, and needn't be the alloy's.", "AlInN₂ is a small ordered cell, which stands for a crystal whose mixed atoms are usually disordered. Its gap and band edges may differ from a random one's by a few tenths of an eV.", "Nothing tests how far the two crystals would react in time, or whether this interface could be grown. Other faces, endings or oxygen contents can give very different values."], "substrate": {"formula": "AlInN2", "space_group": "Pmc2_1", "lattice_lengths_A": [3.288, 5.762, 5.368], "face": "(010)", "cells_in_the_ending": 1, "outer_planes_before_relaxing": "InN, AlN at 1.0 Å, AlN at 2.7 Å", "on_the_relaxed_bare_face": "each element's outermost atom lies at a depth of 0.0 Å for N, 0.1 Å for In and 0.8 Å for Al", "hse06_gap_eV": 2.51, "r2scan_rvv10_gap_without_spin_orbit_coupling_eV": 1.75, "spin_orbit_coupling_included": true, "bare_ionisation_energy_eV": 6.04, "bare_electron_affinity_eV": 3.53}, "film": {"formula": "TiAl3", "space_group": "I4/mmm", "lattice_lengths_A": [3.816, 3.816, 8.548], "face": "(112)", "cells_in_the_ending": 1, "outer_planes_before_relaxing": "TiAl₃, TiAl₃ at 2.3 Å", "on_the_relaxed_bare_face": "each element's outermost atom lies at a depth of 0.0 Å for Al and 0.2 Å for Ti", "note": "The lattice lengths are the unstrained crystal's, and the bare levels the strained film's.", "bare_work_function_eV": 4.26}, "fit": "2 cells of TiAl₃(112) on 3 of AlInN₂(010), with [1-10] along [001], in 53.0 Å² and 144 atoms; the film is strained by −0.5% and −2.4% in the plane and +0.5% along its normal", "values": {"electron_barrier_eV": 0.34, "hole_barrier_eV": 2.17, "work_of_separation_J_per_m2": 2.3, "shortest_distance_across_A": 1.97, "interface_dipole_eV": 0.39}, "standard_errors": {}, "definitions": {"electron_barrier_eV": "The substrate's conduction edge less the Fermi level.", "hole_barrier_eV": "The Fermi level less the substrate's valence edge.", "work_of_separation_J_per_m2": "The energy to part the interface into two relaxed slabs, with the film still strained.", "shortest_distance_across_A": "The shortest distance between an atom of the substrate and one of the film.", "interface_dipole_eV": "How far joining raises the film's levels against the substrate's, from where a common vacuum level puts them."}, "search": ["the learned potential PET-MAD, with D3's dispersion, relaxed 32 placings, and has a work of separation of 2.38 J/m² for this one", "AlInN₂ ends, before relaxing and in one cell of its face, in InN, AlN at 1.0 Å, AlN at 2.7 Å", "TiAl₃ ends, before relaxing and in one cell of its face, in TiAl₃, TiAl₃ at 2.3 Å", "AlInN₂'s indices are on its ordered cell's axes, and its (010) is the (10-10) face of its parent wurtzite"], "other_endings": [], "bonding": "shortest distance across 1.97 Å (Al–N, the film's atom first); contacts within 1.17 times their covalent radii and 0.7 Å of both atoms' shortest: Al–N 1.9 per nm² at 1.97 Å, Ti–N 3.8 per nm² at 2.01–2.04 Å, Al–In 7.6 per nm² at 2.64–3.00 Å", "structure": {"cell_A": [[0.0, 5.368, 0.0], [-9.864, 0.0, 0.0], [0.0, 0.0, 48.0]], "symbols": "In N Al N N Al N In In N Al N N Al N In In N Al N N Al N In In N Al N N Al N In In N Al N N Al N In In N Al N N Al N In In N Al N N Al N In In N Al N N Al N In In N Al N N Al N In In N Al N N Al N In In N Al N N Al N In In N Al N N Al N In Ti Al Al Al Ti Al Al Al Ti Al Al Al Ti Al Al Al Ti Al Al Al Ti Al Al Al Ti Al Al Al Ti Al Al Al Ti Al Al Al Ti Al Al Al Ti Al Al Al Ti Al Al Al", "substrate_atoms": 96, "positions_from_the_learned_potential_A": [[-6.58, 5.17, 6.76], [-6.58, 3.13, 6.6], [-4.93, 2.66, 7.39], [-4.93, 0.78, 7.63], [-4.93, 3.48, 9.15], [-4.93, 5.35, 9.37], [-6.58, 0.51, 10.18], [-6.58, 2.69, 10.25], [-6.58, 5.36, 12.28], [-6.58, 3.18, 12.36], [-4.93, 2.67, 13.22], [-4.93, 0.8, 13.37], [-4.93, 3.48, 14.92], [-4.93, 5.36, 15.07], [-6.58, 0.5, 15.93], [-6.58, 2.68, 16.01], [-6.58, 5.36, 18.04], [-6.58, 3.18, 18.12], [-4.93, 2.67, 18.98], [-4.93, 0.8, 19.14], [-4.93, 3.48, 20.68], [-4.93, 5.36, 20.83], [-6.58, 0.5, 21.7], [-6.58, 2.68, 21.77], [-6.59, 0.01, 23.8], [-6.59, 3.19, 23.87], [-4.94, 2.66, 24.69], [-4.93, 0.79, 24.89], [-4.94, 3.48, 26.36], [-4.91, 5.34, 26.57], [-6.5, 0.55, 27.59], [-6.58, 2.8, 27.53], [-3.29, 5.17, 6.76], [-3.29, 3.13, 6.6], [-1.64, 2.66, 7.39], [-1.65, 0.78, 7.63], [-1.65, 3.48, 9.15], [-1.64, 5.35, 9.37], [-3.29, 0.51, 10.18], [-3.29, 2.69, 10.25], [-3.29, 5.36, 12.28], [-3.29, 3.18, 12.36], [-1.64, 2.67, 13.22], [-1.64, 0.8, 13.37], [-1.64, 3.48, 14.92], [-1.64, 5.36, 15.07], [-3.29, 0.5, 15.93], [-3.29, 2.68, 16.01], [-3.29, 5.36, 18.04], [-3.29, 3.18, 18.12], [-1.64, 2.67, 18.98], [-1.64, 0.8, 19.14], [-1.64, 3.48, 20.68], [-1.64, 5.36, 20.83], [-3.29, 0.5, 21.7], [-3.29, 2.68, 21.77], [-3.29, 5.36, 23.78], [-3.28, 3.18, 23.86], [-1.63, 2.66, 24.69], [-1.64, 0.78, 24.89], [-1.63, 3.46, 26.37], [-1.66, 5.33, 26.57], [-3.28, 0.38, 27.49], [-3.29, 2.66, 27.45], [-0.0, 5.17, 6.76], [-0.0, 3.13, 6.6], [-8.22, 2.66, 7.39], [-8.22, 0.78, 7.63], [-8.22, 3.48, 9.15], [-8.22, 5.35, 9.37], [-0.0, 0.51, 10.18], [-0.0, 2.69, 10.25], [0.0, 5.36, 12.28], [0.0, 3.18, 12.36], [-8.22, 2.67, 13.22], [-8.22, 0.8, 13.37], [-8.22, 3.48, 14.92], [-8.22, 5.36, 15.07], [0.0, 0.5, 15.93], [0.0, 2.68, 16.01], [0.0, 5.36, 18.04], [0.0, 3.18, 18.12], [-8.22, 2.67, 18.98], [-8.22, 0.8, 19.14], [-8.22, 3.48, 20.68], [-8.22, 5.36, 20.83], [0.0, 0.5, 21.7], [0.0, 2.68, 21.77], [-9.84, 0.0, 23.8], [-9.85, 3.19, 23.87], [-8.21, 2.7, 24.73], [-8.22, 0.82, 24.96], [-8.21, 3.55, 26.42], [-8.21, 0.06, 26.68], [-0.07, 0.5, 27.59], [-9.85, 2.79, 27.53], [-8.54, 3.62, 41.27], [-8.4, 0.94, 41.4], [-6.01, 2.31, 41.33], [-6.01, 4.94, 41.33], [-0.07, 0.94, 39.05], [-0.1, 3.63, 39.0], [-7.47, 4.97, 39.04], [-7.47, 2.28, 39.04], [-6.43, 3.63, 36.75], [-6.43, 0.94, 36.74], [-8.89, 2.29, 36.75], [-8.89, 4.96, 36.75], [-7.83, 0.94, 34.45], [-7.84, 3.63, 34.45], [-0.44, 4.97, 34.45], [-0.43, 2.28, 34.45], [-9.24, 3.62, 32.19], [-9.3, 0.93, 32.18], [-6.77, 2.28, 32.21], [-6.77, 4.97, 32.19], [-5.86, 0.86, 29.52], [-5.76, 3.61, 30.0], [-8.19, 4.93, 30.05], [-8.22, 2.25, 30.04], [-3.61, 3.62, 41.27], [-3.47, 0.94, 41.4], [-1.08, 2.31, 41.33], [-1.08, 4.94, 41.33], [-5.0, 0.94, 39.05], [-5.03, 3.63, 39.0], [-2.54, 4.97, 39.04], [-2.54, 2.28, 39.04], [-1.5, 3.63, 36.75], [-1.5, 0.94, 36.74], [-3.96, 2.29, 36.75], [-3.96, 4.96, 36.75], [-2.9, 0.94, 34.45], [-2.9, 3.63, 34.45], [-5.37, 4.97, 34.45], [-5.37, 2.28, 34.45], [-4.3, 3.61, 32.2], [-4.36, 0.92, 32.13], [-1.84, 2.31, 32.2], [-1.89, 4.98, 32.1], [-0.6, 0.86, 29.51], [-0.93, 3.58, 29.98], [-3.25, 5.09, 29.34], [-3.32, 2.31, 30.07]], "relaxed_positions_A": [[-6.58, 5.17, 6.76], [-6.58, 3.13, 6.6], [-4.93, 2.66, 7.39], [-4.93, 0.78, 7.63], [-4.93, 3.48, 9.15], [-4.93, 5.35, 9.37], [-6.58, 0.51, 10.18], [-6.58, 2.69, 10.25], [-6.58, 5.36, 12.28], [-6.58, 3.18, 12.36], [-4.93, 2.67, 13.22], [-4.93, 0.8, 13.37], [-4.93, 3.48, 14.92], [-4.93, 5.36, 15.07], [-6.58, 0.5, 15.93], [-6.58, 2.68, 16.01], [-6.58, 5.36, 18.04], [-6.58, 3.18, 18.12], [-4.93, 2.67, 18.98], [-4.93, 0.8, 19.14], [-4.93, 3.48, 20.68], [-4.93, 5.36, 20.83], [-6.58, 0.5, 21.7], [-6.58, 2.68, 21.77], [-6.59, 0.01, 23.82], [-6.58, 3.19, 23.86], [-4.93, 2.67, 24.7], [-4.92, 0.8, 24.89], [-4.93, 3.49, 26.36], [-4.9, 5.34, 26.58], [-6.49, 0.56, 27.58], [-6.56, 2.82, 27.54], [-3.29, 5.17, 6.76], [-3.29, 3.13, 6.6], [-1.64, 2.66, 7.39], [-1.65, 0.78, 7.63], [-1.65, 3.48, 9.15], [-1.64, 5.35, 9.37], [-3.29, 0.51, 10.18], [-3.29, 2.69, 10.25], [-3.29, 5.36, 12.28], [-3.29, 3.18, 12.36], [-1.64, 2.67, 13.22], [-1.64, 0.8, 13.37], [-1.64, 3.48, 14.92], [-1.64, 5.36, 15.07], [-3.29, 0.5, 15.93], [-3.29, 2.68, 16.01], [-3.29, 5.36, 18.04], [-3.29, 3.18, 18.12], [-1.64, 2.67, 18.98], [-1.64, 0.8, 19.14], [-1.64, 3.48, 20.68], [-1.64, 5.36, 20.83], [-3.29, 0.5, 21.7], [-3.29, 2.68, 21.77], [-3.28, 5.35, 23.8], [-3.27, 3.17, 23.86], [-1.62, 2.65, 24.72], [-1.63, 0.78, 24.9], [-1.62, 3.45, 26.39], [-1.64, 5.31, 26.59], [-3.27, 0.36, 27.48], [-3.29, 2.63, 27.47], [-0.0, 5.17, 6.76], [-0.0, 3.13, 6.6], [-8.22, 2.66, 7.39], [-8.22, 0.78, 7.63], [-8.22, 3.48, 9.15], [-8.22, 5.35, 9.37], [-0.0, 0.51, 10.18], [-0.0, 2.69, 10.25], [0.0, 5.36, 12.28], [0.0, 3.18, 12.36], [-8.22, 2.67, 13.22], [-8.22, 0.8, 13.37], [-8.22, 3.48, 14.92], [-8.22, 5.36, 15.07], [0.0, 0.5, 15.93], [0.0, 2.68, 16.01], [0.0, 5.36, 18.04], [0.0, 3.18, 18.12], [-8.22, 2.67, 18.98], [-8.22, 0.8, 19.14], [-8.22, 3.48, 20.68], [-8.22, 5.36, 20.83], [0.0, 0.5, 21.7], [0.0, 2.68, 21.77], [-9.84, 0.0, 23.82], [-9.85, 3.19, 23.87], [-8.21, 2.7, 24.74], [-8.21, 0.83, 24.96], [-8.2, 3.56, 26.42], [-8.22, 0.07, 26.69], [-0.07, 0.51, 27.58], [-9.83, 2.8, 27.57], [-8.56, 3.68, 41.35], [-8.42, 1.0, 41.47], [-6.03, 2.37, 41.4], [-6.03, 5.0, 41.4], [-0.08, 1.0, 39.12], [-0.11, 3.69, 39.08], [-7.49, 5.03, 39.11], [-7.49, 2.34, 39.11], [-6.45, 3.69, 36.82], [-6.45, 1.0, 36.82], [-8.91, 2.35, 36.82], [-8.91, 5.02, 36.82], [-7.85, 1.0, 34.52], [-7.85, 3.69, 34.52], [-0.45, 5.03, 34.53], [-0.45, 2.34, 34.52], [-9.27, 3.68, 32.24], [-9.35, 0.98, 32.23], [-6.81, 2.33, 32.27], [-6.79, 5.01, 32.27], [-5.91, 0.85, 29.48], [-5.79, 3.61, 30.05], [-8.22, 4.96, 30.11], [-8.27, 2.26, 30.07], [-3.62, 3.68, 41.35], [-3.48, 1.0, 41.47], [-1.1, 2.37, 41.4], [-1.1, 5.0, 41.4], [-5.02, 1.0, 39.12], [-5.04, 3.69, 39.08], [-2.56, 5.03, 39.11], [-2.56, 2.34, 39.11], [-1.51, 3.69, 36.82], [-1.52, 1.0, 36.82], [-3.98, 2.35, 36.82], [-3.98, 5.02, 36.82], [-2.92, 1.0, 34.52], [-2.92, 3.69, 34.52], [-5.39, 5.03, 34.53], [-5.38, 2.34, 34.52], [-4.32, 3.68, 32.26], [-4.4, 0.98, 32.19], [-1.88, 2.36, 32.27], [-1.91, 5.03, 32.16], [-0.63, 0.85, 29.51], [-0.97, 3.59, 30.01], [-3.26, 5.12, 29.36], [-3.36, 2.32, 30.09]], "largest_force_eV_per_A": 0.052}, "run_times": ["structure search with the learned potential PET-MAD and D3 (144 atoms): 287 s on 16 vCPUs (AMD EPYC).", "r²SCAN+rVV10 potentials and edges of a bulk crystal in our DFT code (8 atoms): 5 s on 16 vCPUs (AMD EPYC).", "HSE06 band edges of a bulk crystal in our DFT code (8 atoms): 9 s on 16 vCPUs (AMD EPYC).", "r²SCAN+rVV10 relaxation of a slab in our DFT code, 3 runs (48 to 144 atoms): 53 to 406 s each on 16 vCPUs (AMD EPYC, Intel Xeon).", "r²SCAN+rVV10 single point of a slab in our DFT code, 3 runs (48 to 144 atoms): 17 to 284 s each on 16 vCPUs (AMD EPYC, Intel Xeon)."]}